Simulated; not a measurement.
{"property": "nucleation of a metal on a surface: a small cluster, flat against heaped", "metal": "Ti", "atoms": 6, "substrate": "bare ZrN(100)", "series": ["Ti clusters on bare ZrN(100), by the number of atoms", "Clusters of 6 atoms on bare ZrN(100), by the metal", "Clusters of 6 Ti atoms, by the substrate"], "slab": "The slab was cut from the bulk crystal, with 4 atomic layers. The lowest 2 are held at the bulk's places. Its cell has 104 atoms. ", "method": "Plane-wave PAW DFT, with a dipole correction, a 3×3 k-mesh and 0.15 eV of Gaussian smearing, from which the energies are extrapolated to none. r²SCAN+rVV10 (cutoff 510 eV) chose the structures. RPBE (510 eV) and PBEsol (510 eV) relaxed those again wherever they give a value, with no wider search. All are on r²SCAN+rVV10's lattice. In the DFT code each final energy had a search for lower electronic states with collinear spins, which doesn't try every magnetic order. There is no spin–orbit, zero-point or thermal term, and no vibrations were calculated. The free atom is in each method's lowest state, which needn't be the real atom's.", "search": "The learned potentials PET-MAD-S v1.6.0 and PET-OMat-S v1.0.0 (with D3) and a third one relaxed 530 random, grown and altered starts, and any that split or came within 4.3 Å of its periodic image was dropped. r²SCAN+rVV10 at 450 eV on a 2×2 k-mesh shifted off Γ began to relax 20 of their low structures, and went on with 2, of which 2 had the full settings. A potential also chose some of the relaxations' steps, but every structure here ends on DFT's own forces (at most 0.06 eV/Å, or 0.08 in the other relaxed methods).", "definitions": "A cluster is heaped if an atom sits on top of others, or stands over 1.2 Å above one and clearly further from the slab, so an upright one counts. Any other is called flat, and can be tilted, puckered or even three-dimensional. Either may be a saddle. One under which a bond of the slab has parted counts apart, as reacted. Reactions, alloying and defects weren't searched for. But for their difference, the energies are of the lower of flat and heaped, and a positive binding is a gain.", "known_errors": "This method missed our own marks against measurements. In r²SCAN+rVV10, dimers' binding on metals had a median error of 47% (0.09 eV; always guessing the measured median gives 34%), too strong in 6 of 14, with the right sign in 10 of 11 changes over 0.1 eV. Lone atoms' binding, nearly all on metals, had a median error of 26% (0.53 eV; always guessing the measured median gives 15%), too strong in 21 of 26, with the right sign in 48 of 62 changes over 0.1 eV. Whether the flat cluster of six is the lower gave the observed wetting in 50 of 59 pairs, and wrongly said 'wets' in 9 and 'does not wet' in 0, while guessing that metals alone are wetted gets 50. No nitride, silica or passivated face was among these. A search of twice the effort from another seed, on 25 random pairs of this sort, ended over 0.1 eV lower for 8 of 129 structures and as much higher for 1 (by at most 1.2 eV, or 11% of that one's binding against free atoms). It found 6 forms that the first hadn't, and missed 3. With a denser mesh (and a metal one layer thicker) or a wider sheet, the binding per atom of 12 clusters of four against free atoms moved by at most 0.09 eV (2%). Heaped less flat moved by at most 0.11 eV (10% of its mean size), but for one case whose new search missed the lowest heap, by 2.0 eV.", "doubts": ["Some of these results are doubtful; see the notes after them."], "energies_eV": {"heaped less flat, for the whole cluster (positive if flat is lower)": {"r²SCAN+rVV10": 0.95, "RPBE": 0.57, "PBEsol": 0.69}, "binding per atom, against lone adatoms": {"r²SCAN+rVV10": 1.07, "RPBE": 1.1, "PBEsol": 1.21}, "binding of the last atom, against a lone adatom": {"r²SCAN+rVV10": 1.63, "RPBE": 1.5, "PBEsol": 1.64}, "energy per atom over the bulk metal": {"r²SCAN+rVV10": 0.65, "RPBE": 0.85, "PBEsol": 0.76}, "binding per atom, against free atoms": {"r²SCAN+rVV10": 4.23, "RPBE": 3.97, "PBEsol": 5.07}, "binding against two clusters, of 4 and 2 atoms": {"r²SCAN+rVV10": 1.49, "RPBE": 1.54, "PBEsol": 1.39}, "binding against two clusters, of 3 and 3 atoms": {"r²SCAN+rVV10": 2.4, "RPBE": 2.39, "PBEsol": 2.61}}, "agreement_on_the_sign": {"heaped less flat, for the whole cluster (positive if flat is lower)": "all 3 methods agree", "binding per atom, against lone adatoms": "all 3 methods agree"}, "changes_of_form": ["The methods' values for the flat cluster are of unlike magnetic states, whose atoms' moments sum to 7.4 μB in r²SCAN+rVV10, 4.6 μB in RPBE and 0.9 μB in PBEsol."], "structures_in_r²SCAN+rVV10": {"surface_cell_ang": [[11.67, 0.0], [0.0, 11.67]], "flat": {"shape": "planar", "raised_atoms": 0, "distances_between_neighbours_ang": [2.72, 2.83, 2.83, 3.0, 3.0, 3.04, 3.04], "each_atom's_nearest_in_the_slab_ang": ["N 2.01", "N 1.99", "N 1.97", "N 1.97", "N 1.99", "N 2.01"], "heights_over_the_clean_slab's_highest_atom_but_H_ang": [1.88, 1.91, 1.92, 1.92, 1.91, 1.88], "largest_move_of_a_slab_atom_but_H_ang": 0.15, "bader_charge_e": 1.86, "atoms'_Hirshfeld_moments_muB": [1.1, 1.4, 1.2, 1.2, 1.4, 1.1], "moment_of_the_cell_muB": 8.1, "work_function_eV": 3.3, "binding_within_the_cluster_lifted_off_and_frozen_eV": 8.13, "binding_of_that_frozen_cluster_to_the_slab_eV": 17.25, "distance_to_its_periodic_image_ang": 5.1, "atoms_from_its_middle_ang": ["Ti 0.77 1.12 -0.02", "Ti -1.73 2.84 0.01", "Ti -3.31 0.49 0.01", "Ti 3.31 -0.49 0.01", "Ti 1.73 -2.84 0.01", "Ti -0.77 -1.12 -0.02"], "nearest_slab_atoms_ang": ["N -3.60 0.43 -1.94", "N 3.60 -0.43 -1.93", "N 1.79 -3.15 -1.95", "N -1.79 3.15 -1.95", "N 0.92 1.38 -2.01", "N -0.92 -1.38 -2.01", "Zr -1.33 0.89 -2.01", "Zr 1.33 -0.89 -2.01", "Zr 4.10 -2.74 -1.93", "Zr -4.10 2.74 -1.93", "Zr 0.49 3.65 -1.93", "Zr -0.49 -3.65 -1.93", "Zr -3.18 -1.88 -1.93", "Zr 3.18 1.88 -1.93", "Zr -5.83 0.00 -1.89", "Zr 2.27 -5.39 -1.95", "Zr -2.27 5.40 -1.95"]}, "heaped": {"shape": "three-dimensional", "raised_atoms": 1, "distances_between_neighbours_ang": [2.42, 2.5, 2.52, 2.55, 2.81, 3.11, 3.15, 3.17, 3.3], "each_atom's_nearest_in_the_slab_ang": ["N 2.00", "N 1.98", "Zr 3.03", "N 1.99", "N 1.98", "N 1.98"], "heights_over_the_clean_slab's_highest_atom_but_H_ang": [1.94, 1.88, 3.01, 1.94, 1.94, 1.95], "largest_move_of_a_slab_atom_but_H_ang": 0.15, "bader_charge_e": 1.43, "atoms'_Hirshfeld_moments_muB": [-0.4, 0.4, 1.0, -0.7, 1.0, 1.4], "moment_of_the_cell_muB": 2.7, "work_function_eV": 3.36, "binding_within_the_cluster_lifted_off_and_frozen_eV": 9.71, "binding_of_that_frozen_cluster_to_the_slab_eV": 14.72, "distance_to_its_periodic_image_ang": 4.9, "atoms_from_its_middle_ang": ["Ti -0.33 -1.94 -0.17", "Ti 1.50 0.57 -0.23", "Ti -0.76 0.19 0.90", "Ti -1.25 2.40 -0.17", "Ti -3.00 -0.22 -0.17", "Ti 3.83 -1.00 -0.16"], "nearest_slab_atoms_ang": ["N 1.44 0.68 -2.20", "N 4.12 -1.11 -2.12", "N -3.06 -0.23 -2.15", "N -1.26 2.47 -2.16", "N -0.37 -2.04 -2.17", "Zr 1.91 -1.68 -2.17", "Zr -0.81 0.22 -2.13", "Zr 3.73 1.21 -2.17", "Zr -5.31 -0.68 -2.13", "Zr 1.03 3.01 -2.15", "Zr -2.66 -2.56 -2.15", "Zr -3.59 2.09 -2.16", "Zr -1.73 4.75 -2.18", "Zr 0.09 -4.32 -2.19", "Zr 4.59 -3.42 -2.19"]}}, "lone_adatom": {"binding_against_the_free_atom_eV": {"r²SCAN+rVV10": 3.16, "RPBE": 2.87, "PBEsol": 3.85}, "in_r²SCAN+rVV10": {"each_atom's_nearest_in_the_slab_ang": ["N 1.94"], "heights_over_the_clean_slab's_highest_atom_but_H_ang": [1.88], "largest_move_of_a_slab_atom_but_H_ang": 0.1, "bader_charge_e": 0.14, "atoms'_Hirshfeld_moments_muB": [1.5], "moment_of_the_cell_muB": 2.1, "work_function_eV": 2.57}}, "free_atom's_unpaired_electrons": {"r²SCAN+rVV10": 4.0, "RPBE": 3.7, "PBEsol": 4.0}, "bulk_metal_cohesive_energy_eV": {"r²SCAN+rVV10": 4.88, "RPBE": 4.81, "PBEsol": 5.82}, "clean_slab_in_r²SCAN+rVV10": {"work_function_eV": 2.29}, "other_runs": "Those of the lone adatom, the clean slab and the other references are in this pair's record of two atoms, and each smaller cluster's in its own.", "notes_on_the_results": {"doubts": ["The program questioned the state or energy of the flat cluster in PBEsol (unconfirmed_state)."]}, "run_times": ["relaxations with a learned potential, and not DFT, 5 runs (110 atoms): 1 to 24 s each on one shared H100.", "search for a cluster's structures on the learned potential PET-MAD-S v1.6.0 (110 atoms): 731 s on 8 vCPUs (AMD EPYC).", "search for a cluster's structures on the learned potential PET-OMat-S v1.0.0 (110 atoms): 392 s on 8 vCPUs (AMD EPYC).", "r²SCAN+rVV10 points of a first look at a cluster, in the DFT code, 10 runs (110 atoms): 217 to 1,209 s each on 16 vCPUs (AMD EPYC, AMD EPYC 9755, Intel Xeon, Intel Xeon 6975P-C).", "r²SCAN+rVV10 points of a first look at a cluster (first steps chosen on PET-OMat-S v1.0.0, corrected to them), in the DFT code, 6 runs (110 atoms): 435 to 1,216 s each on 16 vCPUs (AMD EPYC, Intel Xeon, Intel Xeon 6975P-C).", "r²SCAN+rVV10 points of a first look at a cluster (first steps chosen on PET-MAD-S v1.6.0, corrected to them), in the DFT code, 4 runs (110 atoms): 289 to 823 s each on 16 vCPUs (AMD EPYC, Intel Xeon).", "r²SCAN+rVV10 points that relax a cluster (first steps chosen on PET-MAD-S v1.6.0, corrected to them), in the DFT code (110 atoms): 414 s on 16 vCPUs (Intel Xeon).", "r²SCAN+rVV10 points that relax a cluster (first steps chosen on PET-OMat-S v1.0.0, corrected to them), in the DFT code (110 atoms): 264 s on 16 vCPUs (AMD EPYC).", "r²SCAN+rVV10 points that relax a cluster, with the search for lower states (first steps chosen on PET-MAD-S v1.6.0, corrected to them), in the DFT code (110 atoms): 4,835 s on 32 vCPUs (Intel Xeon).", "r²SCAN+rVV10 points that relax a cluster, with the search for lower states (first steps chosen on PET-OMat-S v1.0.0, corrected to them), in the DFT code (110 atoms): 6,055 s on 32 vCPUs (AMD EPYC).", "RPBE points that relax a cluster, with the search for lower states (first steps chosen on PET-MAD-S v1.6.0, corrected to them), in the DFT code (110 atoms): 1,149 s on 32 vCPUs (AMD EPYC).", "PBEsol points that relax a cluster, with the search for lower states (first steps chosen on PET-MAD-S v1.6.0, corrected to them), in the DFT code (110 atoms): 1,344 s on 32 vCPUs (Intel Xeon).", "r²SCAN+rVV10 single points of a cluster lifted off its slab, with the search for lower states, in the DFT code, 2 runs (6 atoms): 937 to 1,119 s each on 8 vCPUs (AMD EPYC).", "RPBE points that relax a cluster, with the search for lower states (first steps chosen on PET-OMat-S v1.0.0, corrected to them), in the DFT code (110 atoms): 1,525 s on 32 vCPUs (AMD EPYC).", "PBEsol points that relax a cluster, with the search for lower states (first steps chosen on PET-OMat-S v1.0.0, corrected to them), in the DFT code (110 atoms): 946 s on 32 vCPUs (Intel Xeon)."]}